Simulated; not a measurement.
{"series": "Cu clusters on 4H-SiC(0001), with one H on each top Si atom", "what_changes": "the number of atoms", "about": "These values are gathered from the members' own records, and the series may have further members that aren't given here. A pair of members is compared in the methods that have both. The methods disagree on it if two put it in opposite orders, each by more than any stated margin, and it's otherwise too close to tell if one is within that margin. Signs are counted likewise. A percentage is null where the mean size is within the margin. Agreement between methods doesn't show that they're right.", "quantities": [{"quantity": "binding of the last atom, against a lone adatom, in eV", "methods_and_checks": ["Slab DFT in our DFT code, on the lowest flat and heaped clusters that a search with learned potentials and DFT found. Each semilocal method relaxed those, and any hybrid's or VASP's values are single points. A positive binding is a gain. One that breaks or much stretches a bond of the slab counts as reacted, and is used only where no other was found, or where most clusters react. A cluster is heaped if an atom sits on top of others, or stands over 1.2 Å above one and clearly further from the slab, so an upright one counts. Any other is called flat, and can be tilted, puckered or even three-dimensional. Either may be a saddle. This method missed our own marks against measurements. In r²SCAN+rVV10, dimers' binding on metals had a median error of 47% (0.09 eV; always guessing the measured median gives 34%), too strong in 6 of 14, with the right sign in 10 of 11 changes over 0.1 eV. Lone atoms' binding, nearly all on metals, had a median error of 26% (0.53 eV; always guessing the measured median gives 15%), too strong in 21 of 26, with the right sign in 48 of 62 changes over 0.1 eV. Whether the flat cluster of six is the lower gave the observed wetting in 50 of 59 pairs, and wrongly said 'wets' in 9 and 'does not wet' in 0, while guessing that metals alone are wetted gets 50. No nitride, silica or passivated face was among these. The search can miss a form's lowest cluster, and the slab, its mesh or a sheet's cell can be too small. A search of twice the effort from another seed, on 25 random pairs whose surface mostly stays intact, ended over 0.1 eV lower for 8 of 129 structures and as much higher for 1 (by at most 1.2 eV, or 11% of that one's binding against free atoms). It found 6 forms that the first hadn't, and missed 3. With a denser mesh (and a metal one layer thicker) or a wider sheet, the binding per atom of 12 clusters of four against free atoms moved by at most 0.09 eV (2%). Heaped less flat moved by at most 0.11 eV (10% of its mean size), but for one case whose new search missed the lowest heap, by 2.0 eV."], "members": [{"member": "2 atoms", "note": "A reacted structure lies 1.2 eV lower in r²SCAN+rVV10. In PBEsol its lone adatom is another, from a wider search. Its own record lists doubts.", "PBEsol": 1.16, "rev-vdW-DF2": 1.96, "HSE06+D3(BJ)": 1.85}, {"member": "3 atoms", "note": "A reacted structure lies 0.9 eV lower in r²SCAN+rVV10. In PBEsol its lone adatom is another, from a wider search. Its own record lists doubts.", "r²SCAN+rVV10": 1.65, "PBEsol": 1.25, "rev-vdW-DF2": 1.39}, {"member": "4 atoms", "note": "A reacted structure lies 1.2 eV lower in r²SCAN+rVV10. In PBEsol its lone adatom is another, from a wider search. Its own record lists doubts.", "r²SCAN+rVV10": 1.86, "PBEsol": 1.66, "rev-vdW-DF2": 1.87}, {"member": "5 atoms", "note": "Its flat form's atoms differ in height by 1.0 Å, so that form isn't a level layer. A reacted structure lies 1.4 eV lower in r²SCAN+rVV10. In PBEsol its lone adatom is another, from a wider search. Its own record lists doubts.", "r²SCAN+rVV10": 1.94, "rev-vdW-DF2": 1.69}, {"member": "6 atoms", "note": "A reacted structure lies 1.5 eV lower in r²SCAN+rVV10. In PBEsol its lone adatom is another, from a wider search. Its own record lists doubts.", "r²SCAN+rVV10": 2.36, "rev-vdW-DF2": 2.36}]}, {"quantity": "energy per atom over the bulk metal, in eV", "methods_and_checks": ["Slab DFT in our DFT code, on the lowest flat and heaped clusters that a search with learned potentials and DFT found. Each semilocal method relaxed those, and any hybrid's or VASP's values are single points. A positive binding is a gain. One that breaks or much stretches a bond of the slab counts as reacted, and is used only where no other was found, or where most clusters react. A cluster is heaped if an atom sits on top of others, or stands over 1.2 Å above one and clearly further from the slab, so an upright one counts. Any other is called flat, and can be tilted, puckered or even three-dimensional. Either may be a saddle. This method missed our own marks against measurements. In r²SCAN+rVV10, dimers' binding on metals had a median error of 47% (0.09 eV; always guessing the measured median gives 34%), too strong in 6 of 14, with the right sign in 10 of 11 changes over 0.1 eV. Lone atoms' binding, nearly all on metals, had a median error of 26% (0.53 eV; always guessing the measured median gives 15%), too strong in 21 of 26, with the right sign in 48 of 62 changes over 0.1 eV. Whether the flat cluster of six is the lower gave the observed wetting in 50 of 59 pairs, and wrongly said 'wets' in 9 and 'does not wet' in 0, while guessing that metals alone are wetted gets 50. No nitride, silica or passivated face was among these. The search can miss a form's lowest cluster, and the slab, its mesh or a sheet's cell can be too small. A search of twice the effort from another seed, on 25 random pairs whose surface mostly stays intact, ended over 0.1 eV lower for 8 of 129 structures and as much higher for 1 (by at most 1.2 eV, or 11% of that one's binding against free atoms). It found 6 forms that the first hadn't, and missed 3. With a denser mesh (and a metal one layer thicker) or a wider sheet, the binding per atom of 12 clusters of four against free atoms moved by at most 0.09 eV (2%). Heaped less flat moved by at most 0.11 eV (10% of its mean size), but for one case whose new search missed the lowest heap, by 2.0 eV."], "members": [{"member": "2 atoms", "note": "A reacted structure lies 1.2 eV lower in r²SCAN+rVV10. In PBEsol its lone adatom is another, from a wider search. Its own record lists doubts.", "r²SCAN+rVV10": 2.49, "PBEsol": 2.31, "rev-vdW-DF2": 2.11}, {"member": "3 atoms", "note": "A reacted structure lies 0.9 eV lower in r²SCAN+rVV10. In PBEsol its lone adatom is another, from a wider search. Its own record lists doubts.", "r²SCAN+rVV10": 2.24, "PBEsol": 2.08, "rev-vdW-DF2": 1.98}, {"member": "4 atoms", "note": "A reacted structure lies 1.2 eV lower in r²SCAN+rVV10. In PBEsol its lone adatom is another, from a wider search. Its own record lists doubts.", "r²SCAN+rVV10": 2.06, "PBEsol": 1.87, "rev-vdW-DF2": 1.79}, {"member": "5 atoms", "note": "Its flat form's atoms differ in height by 1.0 Å, so that form isn't a level layer. A reacted structure lies 1.4 eV lower in r²SCAN+rVV10. In PBEsol its lone adatom is another, from a wider search. Its own record lists doubts.", "r²SCAN+rVV10": 1.94, "rev-vdW-DF2": 1.71}, {"member": "6 atoms", "note": "A reacted structure lies 1.5 eV lower in r²SCAN+rVV10. In PBEsol its lone adatom is another, from a wider search. Its own record lists doubts.", "r²SCAN+rVV10": 1.79, "PBEsol": 1.63, "rev-vdW-DF2": 1.55}], "agreement": {"margin": 0.04, "all methods": {"on_each_member's_sign": {"agree": 5, "disagree": 0}, "on_each_pair's_order": {"agree": 10, "disagree": 0}}, "rev-vdW-DF2 against r²SCAN+rVV10": {"on_each_member's_sign": {"agree": 5, "disagree": 0}, "on_each_pair's_order": {"agree": 10, "disagree": 0}, "mean_difference": -0.276, "mean_absolute_difference_as_percent_of_the_mean_size": 13.1, "mean_absolute_difference_in_changes_between_members_as_percent_of_their_mean_size": 19.4}, "PBEsol against r²SCAN+rVV10": {"on_each_member's_sign": {"agree": 4, "disagree": 0}, "on_each_pair's_order": {"agree": 6, "disagree": 0}, "mean_difference": -0.173, "mean_absolute_difference_as_percent_of_the_mean_size": 8.0, "mean_absolute_difference_in_changes_between_members_as_percent_of_their_mean_size": 4.8}}}, {"quantity": "heaped less flat, for the whole cluster (positive if flat is lower), in eV", "methods_and_checks": ["Slab DFT in our DFT code, on the lowest flat and heaped clusters that a search with learned potentials and DFT found. Each semilocal method relaxed those, and any hybrid's or VASP's values are single points. A positive binding is a gain. One that breaks or much stretches a bond of the slab counts as reacted, and is used only where no other was found, or where most clusters react. A cluster is heaped if an atom sits on top of others, or stands over 1.2 Å above one and clearly further from the slab, so an upright one counts. Any other is called flat, and can be tilted, puckered or even three-dimensional. Either may be a saddle. This method missed our own marks against measurements. In r²SCAN+rVV10, dimers' binding on metals had a median error of 47% (0.09 eV; always guessing the measured median gives 34%), too strong in 6 of 14, with the right sign in 10 of 11 changes over 0.1 eV. Lone atoms' binding, nearly all on metals, had a median error of 26% (0.53 eV; always guessing the measured median gives 15%), too strong in 21 of 26, with the right sign in 48 of 62 changes over 0.1 eV. Whether the flat cluster of six is the lower gave the observed wetting in 50 of 59 pairs, and wrongly said 'wets' in 9 and 'does not wet' in 0, while guessing that metals alone are wetted gets 50. No nitride, silica or passivated face was among these. The search can miss a form's lowest cluster, and the slab, its mesh or a sheet's cell can be too small. A search of twice the effort from another seed, on 25 random pairs whose surface mostly stays intact, ended over 0.1 eV lower for 8 of 129 structures and as much higher for 1 (by at most 1.2 eV, or 11% of that one's binding against free atoms). It found 6 forms that the first hadn't, and missed 3. With a denser mesh (and a metal one layer thicker) or a wider sheet, the binding per atom of 12 clusters of four against free atoms moved by at most 0.09 eV (2%). Heaped less flat moved by at most 0.11 eV (10% of its mean size), but for one case whose new search missed the lowest heap, by 2.0 eV."], "members": [{"member": "3 atoms", "note": "A reacted structure lies 0.9 eV lower in r²SCAN+rVV10. In PBEsol its lone adatom is another, from a wider search. Its own record lists doubts.", "r²SCAN+rVV10": -0.33, "rev-vdW-DF2": -0.55}, {"member": "4 atoms", "note": "A reacted structure lies 1.2 eV lower in r²SCAN+rVV10. In PBEsol its lone adatom is another, from a wider search. Its own record lists doubts.", "r²SCAN+rVV10": 0.13, "PBEsol": 0.31, "rev-vdW-DF2": -0.32, "HSE06+D3(BJ)": -0.13}, {"member": "5 atoms", "note": "Its flat form's atoms differ in height by 1.0 Å, so that form isn't a level layer. A reacted structure lies 1.4 eV lower in r²SCAN+rVV10. In PBEsol its lone adatom is another, from a wider search. Its own record lists doubts.", "r²SCAN+rVV10": -0.17}, {"member": "6 atoms", "note": "A reacted structure lies 1.5 eV lower in r²SCAN+rVV10. In PBEsol its lone adatom is another, from a wider search. Its own record lists doubts.", "r²SCAN+rVV10": -0.2, "PBEsol": 0.08, "rev-vdW-DF2": -0.62, "HSE06+D3(BJ)": -0.3}], "agreement": {"margin": 0.05, "all methods": {"on_each_member's_sign": {"agree": 1, "disagree": 2}, "on_each_pair's_order": {"agree": 2, "disagree": 1}}, "rev-vdW-DF2 against r²SCAN+rVV10": {"on_each_member's_sign": {"agree": 2, "disagree": 1}, "on_each_pair's_order": {"agree": 2, "disagree": 1}, "mean_difference": -0.363, "mean_absolute_difference_as_percent_of_the_mean_size": 165.2, "mean_absolute_difference_in_changes_between_members_as_percent_of_their_mean_size": 50.0}, "PBEsol against r²SCAN+rVV10": {"on_each_member's_sign": {"agree": 1, "disagree": 1}, "on_each_pair's_order": {"agree": 1, "disagree": 0}, "mean_difference": 0.23, "mean_absolute_difference_as_percent_of_the_mean_size": 139.4, "mean_absolute_difference_in_changes_between_members_as_percent_of_their_mean_size": 30.3}, "HSE06+D3(BJ) against r²SCAN+rVV10": {"on_each_member's_sign": {"agree": 1, "disagree": 1}, "on_each_pair's_order": {"agree": 1, "disagree": 0}, "mean_difference": -0.18, "mean_absolute_difference_as_percent_of_the_mean_size": 109.1, "mean_absolute_difference_in_changes_between_members_as_percent_of_their_mean_size": 48.5}}}]}